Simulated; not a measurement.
{"property": "local vibrational modes of a defect", "host": "bixbyite In₂O₃", "formula": "In2O3", "defect": "Ge on a site of In paired with Si on a site of In", "symbol": "Ge_In–Si_In", "charge": "+2", "space_group_of_the_host": "Ia-3", "series": ["Local modes of Si on a site of In paired with another defect, in bixbyite In₂O₃", "Local modes of Ge_In–Si_In in bixbyite In₂O₃, by charge", "Local modes of Ge_In–Si_In(+2) across hosts"], "method": "Every value is calculated by DFT, and not measured, in the plane-wave PAW program VASP 6.6.1, and is in the meta-GGA r²SCAN unless it's under another method's name. The cell has 80 sites, on the lattice of r²SCAN in our DFT code, with one mean-value k-point, a cutoff of 500 eV and the PAW files Ge_d, In_d, O_GW_new and Si. Its charge has a uniform background, and its forces no correction for that. Each run began with a rough one in PBEsol, from neutral atoms, whose mismatch in charge can set off a BRMIX warning there. The form and spin that it starts from were the lowest at this charge in HSE06, in a search of many sites, shapes and spins in our DFT code, on an earlier build, in which this charge is stable for some Fermi levels. That leaves out states whose carrier spreads into the host's bands. Such a search misses a lower form in about 4% of cases. r²SCAN relaxed that start, and moved the light atom (Si#1) by ±0.02 Å along three axes. The other force constants began as the perfect supercell's in r²SCAN, with guessed springs for new bonds. Those that a local mode needs were then calculated, by further moves along it, until at least 95% of it lay along calculated moves. That analysis is by our own code. To compare methods, the screened hybrid HSE06 and the GGAs PBEsol and RPBE were each set to relax the defect in that cell, and to move it there along the highest of those modes, up to three (only the highest of a degenerate set), allowing for a small change in their shape. All keep that one lattice. Each method's own would change its values. There is no dispersion term, spin–orbit coupling, temperature or zero-point expansion of the lattice.", "lab_check": "For modes of heavier atoms, r²SCAN passed a check against 45 measured lines in semiconductors, with none in an oxide. It found no mode for one. Its harmonic values of the rest were 2.0% off on average and 9% at worst, and its changes between defects in one host were 8% off, with the right sign in 269 of the 270 that were over 3%. HSE06 was about 2% off, and PBEsol and RPBE 3 to 4% too low. Over both H and heavier atoms, 45 isotope shifts were 4.6% off. Most of the measured lines were read in abstracts, reviews and tables, and no mode in a gap of the host's bands was among them.", "known_error": "In 95 defects in oxides, nitrides and other crystals with wide gaps, a cell of about twice this size changed local modes by 0.5% on average and 2.6% at most, but for one that relaxed otherwise. A 2×2×2 k-mesh changed those of about 120 defects by 0.2% on average and 3% at most. Harder PAW files at 950 eV changed 115 defects' modes by 0.5% on average and 7% at most. Moving every atom changed three defects' by at most 0.2%. A mode near a band's edge can count as local in one cell and not in another, and one can be missed if it's weakly localised, above all in a gap, or if it lies mostly on a displaced neighbour. Under 1,000 cm⁻¹ HSE06's values, which come from its forces, are now and then rough. ", "definitions": "A local mode here lies outside the perfect crystal's phonon bands (over 1% above their top, or in a gap and 2.5% clear of them), and has at least 30% of its kinetic energy on the light atoms and their neighbours. The defect's other atoms may have modes of their own, which are given apart, and only where they were calculated and lie over 2% above the bands. The point group is that of the atoms within about 3 Å of the defect, to 0.05 Å. Modes that it makes degenerate are given as one, at their mean, since the cell's shape and its k-points can split them, and can lower the point group too. Wavenumbers are harmonic unless they're called anharmonic, and are for each element's commonest isotope. Whether a mode shows in infrared absorption or Raman scattering isn't calculated. A light atom's force constants and own wavenumbers are with every other atom held, along its three principal axes, and aren't lines of a spectrum. Its quartiles are those of the wavenumbers among which its kinetic energy along that axis is shared once all atoms move. Inside the host's bands these are rough, since they rest mostly on the perfect crystal's force constants, and are no sharp lines. A small v is a vacancy.", "notes": ["The perfect host's force constants were calculated with the PAW file In_d_GW in place of In_d."], "structure_in_r²SCAN": {"shape": "One Si lies 0.36 Å from a 6-fold site of In, with 4 O at 1.67 to 1.70 Å. One Ge lies on a 6-fold site of In, with 5 O at 1.83 to 2.06 Å. Those two atoms are 3.60 Å apart.", "point_group": "C1", "atoms_Å": {"Si#1": "0.000 0.000 0.000", "O#2": "-1.131 0.819 0.910", "O#3": "-1.017 -0.913 -0.991", "O#4": "0.815 1.055 -1.051", "O#5": "0.835 -0.961 1.128", "Ge#6": "0.119 2.365 2.707", "O#7": "1.393 1.800 1.527", "O#8": "1.157 1.092 3.943", "O#9": "1.021 3.724 3.541"}, "largest_force_left_eV/Å": 0.004}, "electrons_in_r²SCAN": {"net_spin_μB": 0, "least_gap_within_one_spin_at_the_k_point_eV": 2.17, "energies_of_other_net_spins_above_it_unrelaxed_eV": {"2 μB": 2.29}}, "top_of_the_host's_phonon_bands_in_r²SCAN": "628 cm⁻¹, from the force constants of a perfect cell of 160 sites. Those lack the long-range field of the longest longitudinal optical waves, which may lie higher, or in a gap. Without that field a gap among the optical bands can also close, and a mode in it then isn't listed.", "local_modes": [{"r²SCAN_wavenumber_cm⁻¹": 827, "degeneracy": 1, "lies": "32% above the host's phonon bands", "motion": "It mainly stretches O#2–Si#1.", "shares_of_its_kinetic_energy": {"O#2": 0.67, "Si#1": 0.25, "O#3": 0.04}, "moves_for_a_longest_of_1": {"Si#1": "0.37 -0.15 -0.23", "O#2": "-0.69 0.50 0.52", "O#3": "-0.13 -0.14 -0.14", "O#5": "0.04 -0.05 0.05", "O#7": "-0.04 0.03 0.06"}, "changes_of_bonds_with_those_moves": {"Si#1–O#2": 1.45, "Si#1–O#3": 0.24, "Si#1–O#4": -0.24}, "direction_of_Si#1's_move": "20° from a ⟨111⟩ direction", "isotopes_in_r²SCAN": [{"change": "³⁰Si in place of ²⁸Si at Si#1", "wavenumber_cm⁻¹": 820, "shift_cm⁻¹": -6.6}, {"change": "¹⁸O in place of ¹⁶O at O#2", "wavenumber_cm⁻¹": 797, "shift_cm⁻¹": -30.2}], "by_method_cm⁻¹": {"r²SCAN": 827, "HSE06": 835, "PBEsol": 766, "RPBE": 780}, "methods'_range_as_%_of_their_mean": 8.6}, {"r²SCAN_wavenumber_cm⁻¹": 775, "degeneracy": 1, "lies": "23% above the host's phonon bands", "motion": "It mainly stretches O#3–Si#1.", "shares_of_its_kinetic_energy": {"O#3": 0.58, "Si#1": 0.32}, "moves_for_a_longest_of_1": {"Si#1": "0.24 0.22 0.46", "O#2": "0.09 -0.05 -0.06", "O#3": "-0.56 -0.58 -0.59", "O#4": "0.07 0.10 -0.12", "O#5": "-0.08 0.05 -0.10", "O#9": "0.02 0.04 0.04"}, "changes_of_bonds_with_those_moves": {"Si#1–O#2": -0.31, "Si#1–O#3": 1.53, "Si#1–O#4": 0.2, "Si#1–O#5": -0.44}, "direction_of_Si#1's_move": "20° from a ⟨111⟩ direction", "isotopes_in_r²SCAN": [{"change": "³⁰Si in place of ²⁸Si at Si#1", "wavenumber_cm⁻¹": 767, "shift_cm⁻¹": -8.2}, {"change": "¹⁸O in place of ¹⁶O at O#3", "wavenumber_cm⁻¹": 752, "shift_cm⁻¹": -23.3}], "by_method_cm⁻¹": {"r²SCAN": 775, "HSE06": 779, "PBEsol": 736, "RPBE": 753}, "methods'_range_as_%_of_their_mean": 5.6}, {"r²SCAN_wavenumber_cm⁻¹": 737, "degeneracy": 1, "lies": "17% above the host's phonon bands", "shares_of_its_kinetic_energy": {"Si#1": 0.46, "O#4": 0.26, "O#5": 0.13, "O#3": 0.03, "O#7": 0.02}, "moves_for_a_longest_of_1": {"Si#1": "-0.12 -0.83 0.54", "O#2": "-0.17 0.19 0.05", "O#3": "0.17 0.23 0.12", "O#4": "0.46 0.68 -0.58", "O#5": "-0.28 0.44 -0.45", "O#7": "0.11 0.07 -0.24", "O#8": "-0.03 0.02 0.09"}, "changes_of_bonds_with_those_moves": {"Si#1–O#2": 0.27, "Si#1–O#3": -0.51, "Si#1–O#4": 1.9, "Si#1–O#5": -1.46}, "direction_of_Si#1's_move": "14° from a ⟨110⟩ direction", "isotopes_in_r²SCAN": [{"change": "³⁰Si in place of ²⁸Si at Si#1", "wavenumber_cm⁻¹": 726, "shift_cm⁻¹": -11.0}, {"change": "¹⁸O in place of ¹⁶O at O#4", "wavenumber_cm⁻¹": 729, "shift_cm⁻¹": -8.2}], "by_method_cm⁻¹": {"r²SCAN": 737, "HSE06": 753, "PBEsol": 701, "RPBE": 711}, "methods'_range_as_%_of_their_mean": 7.1}, {"r²SCAN_wavenumber_cm⁻¹": 701, "degeneracy": 1, "lies": "12% above the host's phonon bands", "motion": "It mainly stretches O#5–Si#1.", "shares_of_its_kinetic_energy": {"O#5": 0.27, "O#4": 0.15, "O#9": 0.14, "Si#1": 0.13, "O#7": 0.13, "O#3": 0.03, "O#2": 0.02}, "moves_for_a_longest_of_1": {"Si#1": "-0.50 0.10 -0.11", "O#2": "-0.21 0.16 0.14", "O#3": "-0.13 -0.24 -0.19", "O#4": "0.48 0.48 -0.32", "O#5": "0.61 -0.55 0.57", "Ge#6": "-0.09 -0.05 0.00", "O#7": "0.46 -0.05 -0.52", "O#8": "0.03 -0.18 0.19", "O#9": "0.29 0.56 0.37"}, "changes_of_bonds_with_those_moves": {"Si#1–O#4": 0.84, "Si#1–O#5": 1.37}, "isotopes_in_r²SCAN": [{"change": "³⁰Si in place of ²⁸Si at Si#1", "wavenumber_cm⁻¹": 698, "shift_cm⁻¹": -2.8}]}, {"r²SCAN_wavenumber_cm⁻¹": 688, "degeneracy": 1, "lies": "10% above the host's phonon bands", "motion": "It's mostly a motion of other atoms, with under a tenth of its kinetic energy on Si#1.", "shares_of_its_kinetic_energy": {"O#9": 0.26, "O#7": 0.26, "O#4": 0.13, "O#5": 0.1, "O#8": 0.07, "Si#1": 0.07}, "moves_for_a_longest_of_1": {"Si#1": "-0.39 0.01 0.04", "O#2": "0.04 0.07 0.10", "O#3": "-0.11 -0.16 -0.14", "O#4": "0.36 0.43 -0.43", "O#5": "0.36 -0.31 0.38", "Ge#6": "0.08 0.05 -0.04", "O#7": "-0.50 0.08 0.85", "O#8": "0.16 0.29 -0.41", "O#9": "-0.36 -0.78 -0.51"}, "changes_of_bonds_with_those_moves": {"Si#1–O#2": -0.23, "Si#1–O#4": 0.91, "Si#1–O#5": 0.78}, "isotopes_in_r²SCAN": [{"change": "³⁰Si in place of ²⁸Si at Si#1", "wavenumber_cm⁻¹": 686, "shift_cm⁻¹": -2.0}]}], "modes_above_the_bands_on_the_defect's_other_atoms": [{"r²SCAN_wavenumber_cm⁻¹": 656, "atom_with_the_largest_share": "O (33%), 5.2 Å from the nearest light atom, with Ge at 1.83 Å, In at 2.21 Å, In at 2.31 Å, In at 2.32 Å, O at 2.67 Å and O at 2.71 Å"}], "light_atoms_in_r²SCAN": [{"atom": "Si#1", "neighbours_Å": {"O#2": 1.667, "O#3": 1.688, "O#4": 1.698, "O#5": 1.701}, "principal_axes": [{"axis": "-0.23 -0.39 0.89", "force_constant_eV/Å²": 34.6, "own_wavenumber_cm⁻¹": 580, "quartiles_cm⁻¹": [240, 550, 740]}, {"axis": "0.97 -0.18 0.17", "force_constant_eV/Å²": 32.5, "own_wavenumber_cm⁻¹": 562, "quartiles_cm⁻¹": [250, 500, 700]}, {"axis": "-0.10 -0.90 -0.42", "force_constant_eV/Å²": 29.6, "own_wavenumber_cm⁻¹": 536, "quartiles_cm⁻¹": [240, 470, 740]}]}], "bonds_by_method_Å": {"mean from Si#1 to O#2, O#3, O#4 and O#5": {"r²SCAN": 1.688, "HSE06": 1.685, "PBEsol": 1.709, "RPBE": 1.706}}, "host_crystal": {"primitive_cell_Å": ["5.0785 5.0785 5.0785", "5.0785 -5.0785 -5.0785", "-5.0785 5.0785 -5.0785"], "supercell_matrices": {"80 sites": [[1, 0, 1], [0, 1, 1], [-1, -1, 0]]}}, "run_times": ["r²SCAN relaxation, force constants and local modes, in VASP, in the small cell (80 atoms): 5,908 s on 16 vCPUs (AMD EPYC).", "HSE06 relaxation and displacements, in VASP, in the small cell (80 atoms): 3,833 s on 32 vCPUs (AMD EPYC).", "PBEsol relaxation and displacements, in VASP, in the small cell (80 atoms): 811 s on 16 vCPUs (Intel Xeon).", "RPBE relaxation and displacements, in VASP, in the small cell (80 atoms): 663 s on 16 vCPUs (Intel Xeon).", "r²SCAN single point at another spin, in VASP, in the small cell (80 atoms): 174 s on 16 vCPUs (Intel Xeon)."]}